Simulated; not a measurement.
{"title": "Ordered monolayers of R–PO(OH)₂ (R = 1H,1H,2H,2H-perfluorodecyl) on bare Au(111)", "method": "Plane-wave PAW DFT in VASP 6.6.1, at 0 K with no vibrations. rev-vdW-DF2 relaxed the structures, and r²SCAN+rVV10, optB88-vdW and BEEF-vdW are single points on those. The three vdW-DFs use VASP's recommended PAW datasets at 500 eV, and r²SCAN+rVV10 harder ones at 600 eV. The single points have real-space projectors, a dipole correction and on a metal a finer mesh of k-points than the relaxations. Smearing is Gaussian, of 0.15 eV on a metal and otherwise 0.03, and energies are extrapolated to none. At each density, rigid molecules with extended chains were packed from random starts, the learned potential PET-MAD-S with D3 relaxed and varied the best of those, and DFT relaxed the lowest few. The free molecule is the lowest of up to four conformers, with its chain extended. A second search on the potential began from the lowest arrangements of the heads and their protons that it had found with ethyl tails.", "known_errors": "This kind of calculation missed our marks against measured monolayers, each of which was compared at its measured density, or else at the one with the lowest energy per molecule. For 33 layers the change of work function was off by 0.5 to 0.6 eV (69 to 87%, by the functional), mostly too negative, which is about as poor as guessing one value. Only 8 of those were measured from a clean face, and there rev-vdW-DF2 was off by 0.4 eV (56%). The tilts of 22 were off by 23° (109%), mostly too large. The thicknesses of 13 were off by 18%, and the densities of 18 by 19%, both mostly too small. The energies are unchecked. A second, harder search of 55 random layers found a packing over 0.1 eV lower for 3 of them, by up to 0.3 eV (16%). It moved their changes of work function, which depend strongly on the packing, by about 0.14 eV (12%) on average, and by up to 1.6 eV. Finer k-points moved 16 layers' energies by at most 0.02 eV (0.3% on average). The layer is a perfect crystal with at most three molecules in its cell, on a flat face. So small a cell can space the heads unevenly, which overstates a layer's crowding. A real layer has disordered chains, domains and pinholes, and may rebuild the face, as thiolates do on Cu, Ag and Au by binding adatoms. The search started from the stated form of the head, with acidic protons free to move, so another form may be lower. No barrier to forming the layer, or to its falling apart, was calculated. The energies leave out the entropy that a gas loses on binding, and any solvent, so they don't by themselves say which density forms. ", "face": {"name": "bare Au(111)", "made": "The slab was cut from the bulk crystal, with 4 atomic layers. The lowest 2 are held at the bulk's places. It keeps the lattice constants of r²SCAN+rVV10, and was relaxed again in each layer's own cell.", "caveat": "The slab lacks the real face's herringbone reconstruction."}, "molecule": {"formula": "C₁₀H₆F₁₇O₃P", "smiles": "OP(=O)(O)CCC(F)(F)C(F)(F)C(F)(F)C(F)(F)C(F)(F)C(F)(F)C(F)(F)C(F)(F)F", "R": "1H,1H,2H,2H-perfluorodecyl"}, "equation": "R–PO(OH)₂ → RPO₃H* + ½ H₂", "notation": "* marks what is on the face, and a negative energy is downhill from the clean face and the gas. A tilt is from the face's normal, and the thickness runs from the clean face's highest atom to each molecule's highest, both other than H, and is averaged over the cell's molecules. The change of work function is that of the vacuum level over the face, against that under the slab.", "layers": [{"molecules_per_nm²": 3.43, "area_per_molecule_Å²": 29.1, "molecules_in_the_cell": 1, "k_points": "7×8", "energy_of_the_equation_per_molecule_eV": {"rev-vdW-DF2": -1.04, "r²SCAN+rVV10": -1.4, "optB88-vdW": -1.66, "BEEF-vdW": -0.83}, "energy_per_area_in_rev-vdW-DF2_eV_per_nm²": -3.6, "change_of_work_function_eV": {"rev-vdW-DF2": 0.85, "r²SCAN+rVV10": 1.01, "optB88-vdW": 0.9, "BEEF-vdW": 1.12}, "work_function_of_the_clean_slab_eV": {"rev-vdW-DF2": 5.46, "r²SCAN+rVV10": 5.26, "optB88-vdW": 5.48, "BEEF-vdW": 5.35}, "tilt_of_each_tail_degrees": [36], "thickness_Å": 15.0, "gauche_bonds_within_the_cell's_tails": 0, "each_molecule's_bonds_to_the_face_Å": ["O–Au 2.28, O–Au 2.35"], "packings_relaxed_with_the_potential": 238, "DFT's_other_packings_above_it_eV_per_molecule": [0.1, 0.27]}, {"molecules_per_nm²": 2.75, "area_per_molecule_Å²": 36.4, "molecules_in_the_cell": 1, "k_points": "6×9", "energy_of_the_equation_per_molecule_eV": {"rev-vdW-DF2": -1.04, "r²SCAN+rVV10": -1.34, "optB88-vdW": -1.59, "BEEF-vdW": -0.86}, "energy_per_area_in_rev-vdW-DF2_eV_per_nm²": -2.9, "change_of_work_function_eV": {"rev-vdW-DF2": 0.79, "r²SCAN+rVV10": 0.92, "optB88-vdW": 0.85, "BEEF-vdW": 1.01}, "work_function_of_the_clean_slab_eV": {"rev-vdW-DF2": 5.47, "r²SCAN+rVV10": 5.28, "optB88-vdW": 5.49, "BEEF-vdW": 5.37}, "tilt_of_each_tail_degrees": [49], "thickness_Å": 13.2, "gauche_bonds_within_the_cell's_tails": 0, "each_molecule's_bonds_to_the_face_Å": ["O–Au 2.26, O–Au 2.35"], "packings_relaxed_with_the_potential": 239, "DFT's_other_packings_above_it_eV_per_molecule": [0.0, 0.15]}, {"molecules_per_nm²": 2.29, "area_per_molecule_Å²": 43.7, "molecules_in_the_cell": 1, "k_points": "5×8", "energy_of_the_equation_per_molecule_eV": {"rev-vdW-DF2": -1.0, "r²SCAN+rVV10": -1.29, "optB88-vdW": -1.52, "BEEF-vdW": -0.8}, "energy_per_area_in_rev-vdW-DF2_eV_per_nm²": -2.3, "change_of_work_function_eV": {"rev-vdW-DF2": 0.68, "r²SCAN+rVV10": 0.78, "optB88-vdW": 0.71, "BEEF-vdW": 0.86}, "work_function_of_the_clean_slab_eV": {"rev-vdW-DF2": 5.48, "r²SCAN+rVV10": 5.29, "optB88-vdW": 5.5, "BEEF-vdW": 5.38}, "tilt_of_each_tail_degrees": [57], "thickness_Å": 11.6, "gauche_bonds_within_the_cell's_tails": 0, "each_molecule's_bonds_to_the_face_Å": ["O–Au 2.24, O–Au 2.32"], "packings_relaxed_with_the_potential": 239, "DFT's_other_packings_above_it_eV_per_molecule": [0.24, 0.27]}], "between_the_densities": {"molecules_per_nm²_with_the_lowest_energy_per_molecule": {"rev-vdW-DF2": 3.43, "r²SCAN+rVV10": 3.43, "optB88-vdW": 3.43, "BEEF-vdW": 2.75}, "one_density_is_within_0.05_eV_of_the_lowest_in_every_method": true, "energy_of_each_added_molecule_eV": {"from 2.29 to 2.75 per nm²": {"rev-vdW-DF2": -1.3, "r²SCAN+rVV10": -1.6, "optB88-vdW": -2.0, "BEEF-vdW": -1.2}, "from 2.75 to 3.43 per nm²": {"rev-vdW-DF2": -1.1, "r²SCAN+rVV10": -1.6, "optB88-vdW": -1.9, "BEEF-vdW": -0.7}}, "note": "An added molecule's energy is a small difference between two layers, which magnifies their errors several times."}, "structure_of_one_layer": {"molecules_per_nm²": 3.43, "cell_Å": [[-2.899, 5.022, 0.0], [-4.349, -2.511, 0.0], [0.0, 0.0, 42.0]], "atoms_Å": ["Au -2.90 1.67 1.00 held", "Au -1.45 0.84 3.37 held", "Au 0.01 0.01 5.74", "Au -5.79 1.67 8.11", "Au -1.45 -0.84 1.00 held", "Au -2.90 3.35 3.37 held", "Au -1.45 2.49 5.78", "Au -4.33 -0.89 8.15", "Au -4.35 -0.84 1.00 held", "Au -2.90 -1.67 3.37 held", "Au -4.34 2.50 5.73", "Au -2.89 1.67 8.13", "Au -5.80 1.67 1.00 held", "Au -4.35 0.84 3.37 held", "Au -2.91 0.00 5.76", "Au -1.43 -0.85 8.09", "O -3.18 1.73 10.46", "P -4.11 0.64 11.00", "O -3.97 -0.76 10.41", "O -5.63 1.16 10.82", "C -3.85 0.54 12.79", "C -2.59 -0.23 13.18", "C -2.28 0.05 14.64", "F -3.43 -0.06 15.39", "F -1.84 1.36 14.77", "C -1.20 -0.88 15.28", "F -1.63 -2.17 15.10", "F -0.04 -0.71 14.56", "C -0.91 -0.65 16.80", "F -2.09 -0.80 17.48", "F -0.46 0.63 16.96", "C 0.14 -1.62 17.45", "F -0.30 -2.90 17.30", "F 1.33 -1.48 16.79", "C 0.39 -1.37 18.99", "F 0.83 -0.09 19.15", "F -0.80 -1.53 19.64", "C 1.44 -2.34 19.65", "F 2.64 -2.18 19.01", "F 1.01 -3.63 19.49", "C 1.67 -2.10 21.18", "F 2.10 -0.82 21.38", "F 0.49 -2.28 21.85", "C 2.71 -3.05 21.85", "F 2.30 -4.34 21.79", "F 3.92 -2.95 21.26", "F 2.84 -2.70 23.15", "H -6.32 0.43 10.81", "H -4.74 0.08 13.24", "H -3.81 1.59 13.15", "H -1.71 0.07 12.58", "H -2.74 -1.31 13.03"]}, "run_times": ["rev-vdW-DF2 relaxation of a molecule in VASP, with the learned potential PET-MAD-S choosing the steps, 3 runs (37 atoms): 749 to 2,086 s each on 32 vCPUs (AMD EPYC).", "single points of a molecule in VASP, in rev-vdW-DF2, optB88-vdW, BEEF-vdW (37 atoms): 1,159 s on 32 vCPUs (AMD EPYC).", "single points of a molecule in VASP, in r²SCAN+rVV10 (37 atoms): 684 s on 32 vCPUs (AMD EPYC).", "rev-vdW-DF2 relaxation of a molecule in VASP, with the learned potential PET-MAD-S choosing the steps (2 atoms): 160 s on 8 vCPUs (AMD EPYC).", "single points of a molecule in VASP, in rev-vdW-DF2, optB88-vdW, BEEF-vdW (2 atoms): 206 s on 8 vCPUs (AMD EPYC).", "single points of a molecule in VASP, in r²SCAN+rVV10 (2 atoms): 183 s on 8 vCPUs (AMD EPYC).", "search over packings with the learned potential PET-MAD-S and D3, 18 runs (28 to 60 atoms): 153 to 586 s each on 16 vCPUs (AMD EPYC, Intel Xeon).", "rev-vdW-DF2 relaxation in VASP, with the learned potential PET-MAD-S choosing the steps, 11 runs (52 to 60 atoms): 696 to 3,141 s each on 32 vCPUs (AMD EPYC, Intel Xeon).", "rev-vdW-DF2 relaxation in VASP, with the learned potential PET-MAD-S choosing the steps, 8 runs (16 to 24 atoms): 512 to 1,349 s each on 16 vCPUs (AMD EPYC, Intel Xeon).", "single points in VASP, in rev-vdW-DF2, optB88-vdW, BEEF-vdW, 3 runs (52 to 60 atoms): 1,206 to 2,352 s each on 32 vCPUs (AMD EPYC, Intel Xeon).", "single points in VASP, in r²SCAN+rVV10, 6 runs (16 to 60 atoms): 1,267 to 8,795 s each on 32 vCPUs (AMD EPYC, Intel Xeon).", "single points in VASP, in rev-vdW-DF2, with spin, 3 runs (52 to 60 atoms): 413 to 787 s each on 32 vCPUs (AMD EPYC, Intel Xeon).", "single points in VASP, in rev-vdW-DF2, optB88-vdW, BEEF-vdW, 3 runs (16 to 24 atoms): 1,395 to 1,593 s each on 16 vCPUs (AMD EPYC, Intel Xeon)."]}